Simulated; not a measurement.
{"formula": "Sr3Sb2", "space_group": "Pnma", "property": "orbital make-up of the electronic states", "method": {"name": "r²SCAN+rVV10, with Löwdin's projections of the states", "program": "our DFT code", "known_error": "In our tests on 61 crystals, our DFT code and VASP agreed within 0.05 eV on a centre and 1 point on a share nine times in ten, but another choice of orbitals often changes a share by 10 to 60% of itself, and typically moves a centre by 0.1 eV, or by 0.3 for an early metal's d and 0.7 for a metal's p."}, "notes": ["Our DFT code projects the states on free atoms' orbitals, made orthogonal by Löwdin's method, and our own script averages over energy, so counts and shares are approximate.", "A shell's centre is the mean energy of the middle 80% of its filled states, over all its element's atoms, and its marks are the means around their 10% and 90% points. Its count includes its share of the bonds, so a formally empty shell has one too.", "Energies are from the valence-band top, and states are counted down to −17 eV. A shell may have gaps between its marks, so its centre is a mean and needn't be a level. Weight in a distant band can pull a mark far out, and the centre too.", "The shares of the highest filled and the lowest empty state are means over any states that are degenerate with them. Those within 0.3 eV can differ, since a flatter band nearby can outweigh that state.", "The rest of the states lies in shells that aren't named, such as most elements' outer s, or in no orbital, as between the atoms. Most metals' empty p shells aren't projected on, so their neighbours' counts and shares take in part of that weight.", "The empty d shell of Sr is projected on for the shares, and not for the counts.", "The d shell of Sr is wide enough to take in part of the neighbours' states, so its weight in the filled states can be too high.", "These states are calculated without spin–orbit coupling, which would split Sb 5p.", "The remaining notes are on the crystal's structure and ground state.", "Without spin–orbit coupling, a narrow gap in r²SCAN+rVV10 of a compound of Sb, Te, Hg or Tl can be too wide as well as too narrow."], "structure": {"cell": {"a": 8.527, "b": 4.845, "c": 18.123}, "sites": [["Sr", "4c", 0.0155, 0.25, 0.1077], ["Sr", "4c", 0.1425, 0.25, 0.7182], ["Sr", "4c", 0.3672, 0.25, 0.9369], ["Sb", "4c", 0.1505, 0.25, 0.3009], ["Sb", "4c", 0.2688, 0.25, 0.5451]], "relaxed_in": "r²SCAN+rVV10", "starting_structure": "a guess, made by putting other elements into another crystal's structure, and relaxing or resizing it with learned potentials"}, "values": {"filled_shells": {"Sb 5s": {"electrons_per_atom": 1.8, "centre_eV": -7.98, "lower_mark_eV": -8.2, "upper_mark_eV": -7.5}, "Sb 5p": {"electrons_per_atom": 4.9, "centre_eV": -1.09, "lower_mark_eV": -2.1, "upper_mark_eV": -0.4}}, "shares_within_0.3_eV_of_the_valence_band_top_percent": {"Sb 5p": 74, "Sr 4d": 23, "Sb 5s": 1, "the rest": 3}, "shares_within_0.3_eV_of_the_conduction_band_bottom_percent": {"Sr 4d": 74, "Sb 5p": 5, "Sb 5s": 1, "the rest": 20}, "shares_of_the_highest_filled_state_percent": {"Sb 5p": 80, "Sr 4d": 16, "the rest": 4}, "shares_of_the_lowest_empty_state_percent": {"Sr 4d": 71, "Sb 5p": 5, "the rest": 23}}, "ground_state": {"method": "r²SCAN+rVV10", "program": "our DFT code", "energy_above_hull_meV_per_atom": 0, "magnetic_order": "none"}, "run_times": {"this_property": ["Our DFT code, r²SCAN+rVV10 single point with density of states, 2 runs (20 atoms, 45 k-points, 252-point k-mesh for the density of states): 90 s to 2.2 min each on 16 vCPUs.", "Of these, the runs added for the analysis of the shells (methods run: r²SCAN+rVV10) used 24 vCPU-minutes.", "Of these, the runs added for the analysis of the band edges (methods run: r²SCAN+rVV10) used 35 vCPU-minutes.", "A calculation may also rest on runs that weren't added for it."]}}